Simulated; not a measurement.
{"formula": "SnB2S4", "space_group": "P2_1/c", "property": "effective masses", "method": {"name": "r²SCAN without spin–orbit coupling or phonons, as the bare bands' conductivity masses, averaged over each edge's carriers at 300 K", "program": "The DFT code and BoltzTraP2 26.3.1", "known_error": "In our tests against HSE06 with spin–orbit coupling, r²SCAN's mean masses were 8% off for the electrons of 12 semiconductors and 13% off for the holes of nine, which were mostly too light."}, "notes": ["A carrier's mass is the harmonic mean over directions.", "The distance to the next band is the least at one k-point, among the states within 0.1 eV of the edge.", "Spin–orbit coupling on its heavy atoms can change the masses markedly.", "Coordinates of k are in the reciprocal axes of the conventional cell.", "The remaining notes are on the crystal's structure and ground state.", "The gap in r²SCAN is typically 20 to 30% too narrow, by our tests."], "values": {"electron_mass_mₑ": 0.79, "electron_masses_by_direction_mₑ": {"at 17° from [101]": 0.59, "at 12° from [10−1]": 0.94, "along b": 0.97}, "electron_density_of_states_mass_mₑ": 0.81, "effective_density_of_conduction_states_at_300_K_per_cm3": 1.8e+19, "conduction_bottom_at": "zone-boundary point k = (0.5, 0, 0)", "distance_to_the_next_conduction_band_eV": 0.14, "hole_mass_mₑ": 1.4, "hole_masses_by_direction_mₑ": {"at 11° from a": 0.86, "along b": 1.9, "at 11° from the normal to the ab plane": 2.5}, "hole_density_of_states_mass_mₑ": 3.1, "effective_density_of_valence_states_at_300_K_per_cm3": 1.4e+20, "valence_top_at": "near k = (0.09, 0, 0.09)", "distance_to_the_next_valence_band_eV": 0.0}, "structure": {"cell": {"a": 6.526, "b": 14.295, "c": 6.06, "beta": 111.56}, "sites": [["Sn", "4e", 0.2196, 0.1113, 0.2548], ["B", "4e", 0.2713, 0.7281, 0.8214], ["B", "4e", 0.4686, 0.5803, 0.5816], ["S", "4e", 0.0874, 0.7374, 0.0051], ["S", "4e", 0.2668, 0.0062, 0.8578], ["S", "4e", 0.3771, 0.6003, 0.8445], ["S", "4e", 0.4679, 0.1952, 0.0406]], "relaxed_in": "r²SCAN", "starting_structure": "a guess, made by putting other elements into another crystal's structure, and relaxing or resizing it with learned potentials"}, "ground_state": {"method": "r²SCAN", "program": "dft", "energy_above_hull_meV_per_atom": 19, "magnetic_order": "none"}, "run_times": {"this_property": ["r²SCAN single point with band energies, 6 runs (28 atoms, 20 k-points): from 12 s (bands at 38 k-points) to 38 s (bands at 320 k-points) on 16 vCPUs (AMD EPYC), summing to 2.6 min.", "r²SCAN single point with band energies (28 atoms, 20 k-points, bands at 1 k-point): 14 s on 4 vCPUs (AMD EPYC).", "BoltzTraP2, band interpolation and Boltzmann transport (28 atoms, 6 bands, 558 irreducible k-points): 19 s on 4 vCPUs (AMD EPYC).", "Together these used 45 vCPU-minutes."]}}